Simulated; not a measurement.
{"formula": "CeGdAs", "space_group": "I4/mmm", "property": "plasma frequency and Fermi velocity", "method": {"name": "r²SCAN", "program": "The DFT code and BoltzTraP2 26.3.1", "known_error": "In our tests on 28 metals, its plasma frequencies missed the measured ones by 13% in the median and were mostly too high, most of all in the magnets Fe and FeSn, at 1.7 and 2.6 times the measured."}, "notes": ["BoltzTraP2 interpolated the bands from 1734 irreducible k-points. The sums over the Fermi surface are at 300 K, without spin–orbit coupling. The plasma frequency is Drude's, unscreened. All electrons are taken to have one mean free path λ, which isn't calculated. Correlations that make electrons heavier are left out.", "These are the figures of the magnetic order that is given, and can change much with that order.", "Where Ce's 4f states lie at the Fermi level, their correlation can make the real velocity and plasma frequency far lower.", "The remaining notes are on the crystal's structure and ground state.", "r²SCAN leaves the 4f electron of trivalent Ce at the Fermi level, which can make an insulator a metal. A partly filled 4f shell has several states in r²SCAN, and a calculation can end in one that is up to 0.1 eV per atom above the lowest.", "r²SCAN can give a metal moments that are too large, or that the real one lacks, and can choose the wrong order."], "structure": {"cell": {"a": 4.166, "c": 16.984}, "sites": [["Ce", "4c", 0, 0.5, 0], ["Gd", "4e", 0, 0, 0.1819], ["As", "4e", 0, 0, 0.361]], "relaxed_in": "r²SCAN", "starting_structure": "a guess, made by putting other elements into another crystal's structure, and relaxing or resizing it with learned potentials"}, "values": {"plasma_frequency_eV": 2.92, "rms_fermi_velocity_1e5_m_per_s": 2.87, "resistivity_times_mean_free_path_1e-16_ohm_m2": 22.6, "lowest_plasma_frequency_eV": 1.25, "highest_plasma_frequency_eV": 3.46, "resistivity_times_mean_free_path_along_best_axis_1e-16_ohm_m2": 16.4, "resistivity_times_mean_free_path_along_worst_axis_1e-16_ohm_m2": 90.0, "spin_polarisation_of_current_percent": 32}, "ground_state": {"method": "r²SCAN", "program": "dft", "energy_above_hull_meV_per_atom": 0, "magnetic_order": "ferrimagnetic"}, "notes_on_the_results": {"notes": ["The plasma frequency is 3.46 eV in the ab plane and 1.25 along c, with a root mean square of 2.92.", "The resistivity times λ is 16.4 × 10⁻¹⁶ Ω m² in the ab plane and 90.0 along c, with a harmonic mean of 22.6.", "The mean plasma frequency is 2.37 eV for the majority spin and 1.71 eV for the minority spin, which add in squares. In these sums the two spins have 0.34 and 0.63 states per eV and atom, with root-mean-square velocities of 3.94 and 2.08 × 10⁵ m/s. With one relaxation time, the current's spin polarisation is 32%, in favour of the majority spin."]}, "run_times": {"this_property": ["r²SCAN single point with band energies, 9 runs (6 atoms, 576 k-points, spin-polarised): from 20 s (bands at 320 k-points) to 2.8 min (bands at 578 k-points) on 16 vCPUs, summing to 7.4 min.", "BoltzTraP2, band interpolation and Boltzmann transport, 4 runs (6 atoms): from 5 s (13 bands, 98 irreducible k-points) to 19 s (14 bands, 1,734 irreducible k-points) on 4 vCPUs (Intel Xeon), summing to 38 s.", "Together these used 2.0 vCPU-hours."]}}